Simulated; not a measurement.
{"formula": "KAuCO3", "space_group": "Ibca", "property": "orbital make-up of the electronic states", "method": {"name": "r²SCAN, with Löwdin's projections of the states", "program": "our DFT code", "known_error": "In our tests on 61 crystals, our DFT code and VASP agreed within 0.05 eV on a centre and 1 point on a share nine times in ten, but another choice of orbitals often changes a share by 10 to 60% of itself, and typically moves a centre by 0.1 eV, or by 0.3 for an early metal's d and 0.7 for a metal's p."}, "notes": ["Our DFT code projects the states on free atoms' orbitals, made orthogonal by Löwdin's method, and our own script averages over energy, so counts and shares are approximate.", "A shell's centre is the mean energy of the middle 80% of its filled states, over all its element's atoms, and its marks are the means around their 10% and 90% points. Its count includes its share of the bonds, so a formally empty shell has one too.", "What a shell has below the lowest energy that is counted, as in the 2s bands of N, O and F, is left out, so its count can be short.", "Energies are from the valence-band top, and states are counted down to −12 eV, or −17 for K 3p. A shell may have gaps between its marks, so its centre is a mean and needn't be a level. Weight in a distant band can pull a mark far out, and the centre too.", "The shares of the highest filled and the lowest empty state are means over any states that are degenerate with them. Those within 0.3 eV can differ, since a flatter band nearby can outweigh that state.", "These states are calculated without spin–orbit coupling, which would split Au 5d.", "The remaining notes are on the crystal's structure and ground state.", "In our tests on compounds of Rh, Ir, Pd, Pt or Au with oxygen or a halogen, the gap in r²SCAN was typically 30 to 50% narrower than HSE06's, which may itself be too wide."], "caution": "Some of these results are doubtful; see the notes after them.", "values": {"filled_shells": {"K 3p": {"electrons_per_atom": 6.0, "centre_eV": -13.38, "lower_mark_eV": -13.5, "upper_mark_eV": -13.3}, "Au 5d": {"electrons_per_atom": 9.6, "centre_eV": -3.17, "lower_mark_eV": -5.2, "upper_mark_eV": -1.6}, "C 2p": {"electrons_per_atom": 1.4, "centre_eV": -7.81, "lower_mark_eV": -9.2, "upper_mark_eV": -6.4}, "O 2p": {"electrons_per_atom": 4.8, "centre_eV": -5.11, "lower_mark_eV": -9.4, "upper_mark_eV": -2.3}}, "shares_within_0.3_eV_of_the_valence_band_top_percent": {"Au 5d": 63, "O 2p": 24, "the rest": 13}, "shares_within_0.3_eV_of_the_conduction_band_bottom_percent": {"Au 5d": 26, "O 2p": 24, "C 2p": 2, "the rest": 48}, "shares_of_the_highest_filled_state_percent": {"Au 5d": 63, "O 2p": 26, "the rest": 10}, "shares_of_the_lowest_empty_state_percent": {"Au 5d": 27, "O 2p": 19, "the rest": 55}}, "structure": {"cell": {"a": 5.695, "b": 5.96, "c": 20.456}, "sites": [["K", "8e", 0, 0.25, 0.1801], ["Au", "8d", 0.25, 0.1434, 0], ["C", "8e", 0, 0.25, 0.3731], ["O", "8e", 0, 0.25, 0.3109], ["O", "16f", 0.1529, 0.1258, 0.9029]], "relaxed_in": "r²SCAN", "starting_structure": "a guess, made by putting other elements into another crystal's structure, and relaxing or resizing it with learned potentials"}, "ground_state": {"method": "r²SCAN", "program": "our DFT code", "energy_above_hull_meV_per_atom": 0, "magnetic_order": "none"}, "notes_on_the_results": {"notes": ["The highest energy at which K 3p holds most of the states is −13.25 eV, and the next band begins 2.50 eV above that.", "The rest of the states lies in shells that aren't named, such as most elements' outer s, or in no orbital, as between the atoms. At the conduction-band bottom it is so large that the named shells are a poor description. Most metals' empty p shells aren't projected on, so their neighbours' counts and shares take in part of that weight."]}, "run_times": {"this_property": ["Our DFT code, r²SCAN single point with density of states (24 atoms, 5×5×5 k-mesh, 10×10×10 k-mesh for the density of states): 66 s on 16 vCPUs (Intel Xeon)."]}}